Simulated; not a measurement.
{"formula": "Ba3Ge4P6", "space_group": "P2_1/m", "property": "orbital make-up of the electronic states", "method": {"name": "r²SCAN+rVV10, with Löwdin's projections of the states", "program": "our DFT code", "known_error": "In our tests on 61 crystals, our DFT code and VASP agreed within 0.05 eV on a centre and 1 point on a share nine times in ten, but another choice of orbitals often changes a share by 10 to 60% of itself, and typically moves a centre by 0.1 eV, or by 0.3 for an early metal's d and 0.7 for a metal's p."}, "notes": ["Our DFT code projects the states on free atoms' orbitals, made orthogonal by Löwdin's method, and our own script averages over energy, so counts and shares are approximate.", "A shell's centre is the mean energy of the middle 80% of its filled states, over all its element's atoms, and its marks are the means around their 10% and 90% points. Its count includes its share of the bonds, so a formally empty shell has one too.", "Energies are from the valence-band top, and states are counted down to −17 eV. A shell may have gaps between its marks, so its centre is a mean and needn't be a level. Weight in a distant band can pull a mark far out, and the centre too.", "The shares of the highest filled and the lowest empty state are means over any states that are degenerate with them. Those within 0.3 eV can differ, since a flatter band nearby can outweigh that state.", "The rest of the states lies in shells that aren't named, such as most elements' outer s, or in no orbital, as between the atoms. Most metals' empty p shells aren't projected on, so their neighbours' counts and shares take in part of that weight.", "The empty d shell of Ba is projected on for the shares, and not for the counts.", "The d shell of Ba is wide enough to take in part of the neighbours' states, so its weight in the filled states can be too high.", "These states are calculated without spin–orbit coupling, which would split Ba 5p."], "caution": "The crystal's structure or ground state is in some doubt; see the notes after the results.", "structure": {"cell": {"a": 7.689, "b": 7.358, "c": 11.734, "beta": 99.46}, "sites": [["Ba", "2e", 0.0029, 0.25, 0.0135], ["Ba", "2e", 0.4131, 0.25, 0.6491], ["Ba", "2e", 0.9072, 0.25, 0.6364], ["Ge", "2e", 0.3203, 0.25, 0.301], ["Ge", "2e", 0.8303, 0.25, 0.3018], ["Ge", "4f", 0.4763, 0.5745, 0.9063], ["P", "2e", 0.1068, 0.25, 0.4228], ["P", "2e", 0.6035, 0.25, 0.4187], ["P", "4f", 0.197, 0.007, 0.816], ["P", "4f", 0.2888, 0.5067, 0.1832]], "relaxed_in": "r²SCAN+rVV10", "starting_structure": "a guess, made by putting other elements into another crystal's structure, and relaxing or resizing it with learned potentials"}, "values": {"filled_shells": {"Ba 5p": {"electrons_per_atom": 6.0, "centre_eV": -13.39, "lower_mark_eV": -13.9, "upper_mark_eV": -12.4}, "Ge 4s": {"electrons_per_atom": 1.3, "centre_eV": -9.45, "lower_mark_eV": -12.9, "upper_mark_eV": -5.1}, "Ge 4p": {"electrons_per_atom": 2.5, "centre_eV": null, "lower_mark_eV": null, "upper_mark_eV": -1.7}, "P 3p": {"electrons_per_atom": 4.1, "centre_eV": -2.37, "lower_mark_eV": -6.3, "upper_mark_eV": -0.7}}, "shares_within_0.3_eV_of_the_valence_band_top_percent": {"P 3p": 90, "Ba 5d": 4, "Ge 4p": 2, "Ge 4s": 1, "the rest": 3}, "shares_within_0.3_eV_of_the_conduction_band_bottom_percent": {"Ba 5d": 33, "P 3p": 19, "Ge 4p": 19, "Ge 4s": 15, "the rest": 15}, "shares_of_the_highest_filled_state_percent": {"P 3p": 93, "Ge 4p": 3, "Ge 4s": 1, "the rest": 3}, "shares_of_the_lowest_empty_state_percent": {"Ba 5d": 48, "Ge 4p": 17, "P 3p": 15, "Ge 4s": 7, "the rest": 13}}, "ground_state": {"method": "r²SCAN+rVV10", "program": "our DFT code", "energy_above_hull_meV_per_atom": 13, "magnetic_order": "none"}, "notes_on_the_results": {"notes": ["Part of Ge 4p lies far down, among the s bands, which pull its lower mark down to −10.8 eV, and can pull its centre too, which comes out at −4.80 eV, so neither is given as a value.", "The highest energy at which Ba 5p holds most of the states is −12.78 eV, with no empty range between that and the next filled states.", "The remaining notes are on the crystal's structure and ground state.", "At its size, the gap in r²SCAN+rVV10 is typically 20 to 40% too narrow, by our tests, and can be under half the real one."]}, "run_times": {"this_property": ["Our DFT code, r²SCAN+rVV10 single point with density of states, 2 runs (26 atoms, 48 k-points, 320-point k-mesh for the density of states): 86 s to 1.7 min each on 16 vCPUs (AMD EPYC).", "Of these, the runs added for the analysis of the shells (methods run: r²SCAN+rVV10) used 23 vCPU-minutes.", "Of these, the runs added for the analysis of the band edges (methods run: r²SCAN+rVV10) used 28 vCPU-minutes.", "A calculation may also rest on runs that weren't added for it."]}}